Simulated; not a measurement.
{"formula": "Sc4C7", "space_group": "P2_1/c", "property": "orbital make-up of the electronic states", "method": {"name": "r²SCAN, with Löwdin's projections of the states", "program": "our DFT code", "known_error": "In our tests on 61 crystals, our DFT code and VASP agreed within 0.05 eV on a centre and 1 point on a share nine times in ten, but another choice of orbitals often changes a share by 10 to 60% of itself, and typically moves a centre by 0.1 eV, or by 0.3 for an early metal's d and 0.7 for a metal's p."}, "notes": ["Our DFT code projects the states on free atoms' orbitals, made orthogonal by Löwdin's method, and our own script averages over energy, so counts and shares are approximate.", "A shell's centre is the mean energy of the middle 80% of its filled states, over all its element's atoms, and its marks are the means around their 10% and 90% points. Its count includes its share of the bonds, so a formally empty shell has one too.", "Energies are from the Fermi level, and states are counted down to −17 eV. A shell may have gaps between its marks, so its centre is a mean and needn't be a level. Weight in a distant band can pull a mark far out, and the centre too.", "Densities of states are of both spins, and are converged to about 5%, except beside narrow peaks and in dips. Those at the Fermi level are averaged over about 0.1 eV, so beside a steep edge they take in its tail.", "The rest of the states lies in shells that aren't named, such as most elements' outer s, or in no orbital, as between the atoms. Most metals' empty p shells aren't projected on, so their neighbours' counts and shares take in part of that weight.", "The d shell of Sc is wide enough to take in part of the neighbours' states, so its weight in the filled states and at the Fermi level can be too high."], "structure": {"cell": {"a": 3.435, "b": 13.122, "c": 6.017, "beta": 106.07}, "sites": [["Sc", "4e", 0.0676, 0.1548, 0.1598], ["Sc", "4e", 0.3634, 0.0528, 0.7395], ["C", "2a", 0, 0, 0], ["C", "4e", 0.2732, 0.6027, 0.0528], ["C", "4e", 0.3722, 0.7, 0.0428], ["C", "4e", 0.4652, 0.2093, 0.9237]], "relaxed_in": "r²SCAN", "starting_structure": "a guess, made by putting other elements into another crystal's structure, and relaxing or resizing it with learned potentials"}, "values": {"filled_shells": {"Sc 3d": {"electrons_per_atom": 1.6, "centre_eV": -3.04, "lower_mark_eV": -8.2, "upper_mark_eV": -1.1}, "C 2p": {"electrons_per_atom": 3.3, "centre_eV": -4.24, "lower_mark_eV": -10.6, "upper_mark_eV": -1.2}}, "states_at_the_fermi_level_per_eV_per_atom": 0.03, "mean_states_per_eV_per_atom_in_ranges_from_the_fermi_level": {"−1.5 to 0 eV": 0.33, "−0.3 to 0 eV": 0.033, "0 to 0.3 eV": 0.031, "0 to 1.5 eV": 0.18}, "shares_at_the_fermi_level_percent": {"C 2p": 49, "Sc 3d": 48, "the rest": 3}, "states_at_the_fermi_level_per_eV_per_atom_of_its_element": {"Sc 3d": 0.039, "C 2p": 0.023}}, "ground_state": {"method": "r²SCAN", "program": "our DFT code", "energy_above_hull_meV_per_atom": 33, "magnetic_order": "none"}, "notes_on_the_results": {"notes": ["Within 1.5 eV of the Fermi level the density of states, per eV and atom and averaged over about 0.1 eV, is highest (0.76) at the lower end of that range. Within 1.5 eV of the Fermi level it is lowest (0.028) at −0.05 eV."]}, "run_times": {"this_property": ["Our DFT code, r²SCAN single point with density of states (22 atoms, 198 k-points, 1,200-point k-mesh for the density of states): 51 s on 16 vCPUs (AMD EPYC)."]}}